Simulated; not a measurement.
{"series": "Two layers of MoSi₂N₄, parallel", "what_changes": "the vertical field", "about": "These values are gathered from the members' own records, and the series may have further members that aren't given here. A pair of members is compared in the methods that have both. The methods disagree on it if two put it in opposite orders, each by more than any stated margin, and it's otherwise too close to tell if one is within that margin. Signs are counted likewise. A percentage is null where the mean size is within the margin. Agreement between methods doesn't show that they're right.", "quantities": [{"quantity": "the gap in the first hollow (AbBcBbA BcCaCcB), in eV", "methods_and_checks": ["Plane-wave PAW DFT in VASP, for free-standing layers with static nuclei, each in its method's own structure. Any values in HSE06 or the RPA are instead single points on the r²SCAN+rVV10 structures. Each layer's type of structure is assumed, and it may never have been made in that form. A stacking's letters are its planes' sites from the bottom, with capitals for the anions and a space between layers. A step is the electrostatic potential in the vacuum above less that below. The response to a field wasn't checked against measurements. The atoms are held."], "members": [{"member": "−2 V/nm", "r²SCAN+rVV10": 1.321, "LDA": 1.168, "HSE06": 1.781}, {"member": "−1 V/nm", "r²SCAN+rVV10": 1.547, "LDA": 1.385}, {"member": "−0.4 V/nm", "r²SCAN+rVV10": 1.681, "LDA": 1.513}, {"member": "0 V/nm", "r²SCAN+rVV10": 1.767, "LDA": 1.596, "HSE06": 2.246}, {"member": "+0.4 V/nm", "r²SCAN+rVV10": 1.843, "LDA": 1.67}, {"member": "+1 V/nm", "r²SCAN+rVV10": 1.794, "LDA": 1.642}, {"member": "+2 V/nm", "r²SCAN+rVV10": 1.577, "LDA": 1.436, "HSE06": 2.029}], "agreement": {"margin": 0.003, "all methods": {"on_each_member's_sign": {"agree": 7, "disagree": 0}, "on_each_pair's_order": {"agree": 21, "disagree": 0}}, "LDA against r²SCAN+rVV10": {"on_each_member's_sign": {"agree": 7, "disagree": 0}, "on_each_pair's_order": {"agree": 21, "disagree": 0}, "mean_difference": -0.16, "mean_absolute_difference_as_percent_of_the_mean_size": 9.7, "mean_absolute_difference_in_changes_between_members_as_percent_of_their_mean_size": 6.6}, "HSE06 against r²SCAN+rVV10": {"on_each_member's_sign": {"agree": 3, "disagree": 0}, "on_each_pair's_order": {"agree": 3, "disagree": 0}, "mean_difference": 0.464, "mean_absolute_difference_as_percent_of_the_mean_size": 29.8, "mean_absolute_difference_in_changes_between_members_as_percent_of_their_mean_size": 6.1}}}, {"quantity": "the energy of the bridge over the first hollow (AbBcBbA BcCaCcB), in meV per cell"}]}